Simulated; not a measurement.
{"series": "Mg clusters on θ-TaN(0001), with a full layer of NH in the places of the next N", "what_changes": "the number of atoms", "about": "These values are gathered from the members' own records, and the series may have further members that aren't given here. A pair of members is compared in the methods that have both. The methods disagree on it if two put it in opposite orders, each by more than any stated margin, and it's otherwise too close to tell if one is within that margin. Signs are counted likewise. A percentage is null where the mean size is within the margin. Agreement between methods doesn't show that they're right.", "quantities": [{"quantity": "heaped less flat, for the whole cluster (positive if flat is lower), in eV", "methods_and_checks": ["Slab DFT in our DFT code, on the lowest flat and heaped clusters that a search with learned potentials and DFT found. Each semilocal method relaxed those, and any hybrid's or VASP's values are single points. A positive binding is a gain. One that breaks or much stretches a bond of the slab counts as reacted, and is used only where no other was found, or where most clusters react. A cluster is heaped if an atom sits on top of others, or stands over 1.2 Å above one and clearly further from the slab, so an upright one counts. Any other is called flat, and can be tilted, puckered or even three-dimensional. Either may be a saddle. This method missed our own marks against measurements. In r²SCAN+rVV10, dimers' binding on metals had a median error of 47% (0.09 eV; always guessing the measured median gives 34%), too strong in 6 of 14, with the right sign in 10 of 11 changes over 0.1 eV. Lone atoms' binding, nearly all on metals, had a median error of 26% (0.53 eV; always guessing the measured median gives 15%), too strong in 21 of 26, with the right sign in 48 of 62 changes over 0.1 eV. Whether the flat cluster of six is the lower gave the observed wetting in 50 of 59 pairs, and wrongly said 'wets' in 9 and 'does not wet' in 0, while guessing that metals alone are wetted gets 50. No nitride, silica or passivated face was among these. The search can miss a form's lowest cluster, and the slab, its mesh or a sheet's cell can be too small. A search of twice the effort from another seed, on 25 random pairs whose surface mostly stays intact, ended over 0.1 eV lower for 8 of 129 structures and as much higher for 1 (by at most 1.2 eV, or 11% of that one's binding against free atoms). It found 6 forms that the first hadn't, and missed 3. With a denser mesh (and a metal one layer thicker) or a wider sheet, the binding per atom of 12 clusters of four against free atoms moved by at most 0.09 eV (2%). Heaped less flat moved by at most 0.11 eV (10% of its mean size), but for one case whose new search missed the lowest heap, by 2.0 eV."], "members": [{"member": "2 atoms", "note": "Its own record lists doubts.", "PBEsol": 1.04, "r²SCAN+rVV10": 1.25, "RPBE": 0.47}, {"member": "3 atoms", "note": "A reacted structure lies 1.3 eV lower in PBEsol. Its own record lists doubts.", "PBEsol": 0.32, "r²SCAN+rVV10": 0.56, "RPBE": -0.1}, {"member": "4 atoms", "note": "A reacted structure lies 1.5 eV lower in PBEsol. Its own record lists doubts.", "PBEsol": -0.12, "r²SCAN+rVV10": 0.04, "RPBE": -0.42}], "agreement": {"margin": 0.05, "all methods": {"on_each_member's_sign": {"agree": 1, "disagree": 1, "too_close_to_tell": 1}, "on_each_pair's_order": {"agree": 3, "disagree": 0}}, "r²SCAN+rVV10 against PBEsol": {"on_each_member's_sign": {"agree": 2, "disagree": 0, "too_close_to_tell": 1}, "on_each_pair's_order": {"agree": 3, "disagree": 0}, "mean_difference": 0.203, "mean_absolute_difference_as_percent_of_the_mean_size": 41.2, "mean_absolute_difference_in_changes_between_members_as_percent_of_their_mean_size": 6.9}, "RPBE against PBEsol": {"on_each_member's_sign": {"agree": 2, "disagree": 1}, "on_each_pair's_order": {"agree": 3, "disagree": 0}, "mean_difference": -0.43, "mean_absolute_difference_as_percent_of_the_mean_size": 87.2, "mean_absolute_difference_in_changes_between_members_as_percent_of_their_mean_size": 23.3}}}, {"quantity": "binding of the last atom, against a lone adatom, in eV", "methods_and_checks": ["Slab DFT in our DFT code, on the lowest flat and heaped clusters that a search with learned potentials and DFT found. Each semilocal method relaxed those, and any hybrid's or VASP's values are single points. A positive binding is a gain. One that breaks or much stretches a bond of the slab counts as reacted, and is used only where no other was found, or where most clusters react. A cluster is heaped if an atom sits on top of others, or stands over 1.2 Å above one and clearly further from the slab, so an upright one counts. Any other is called flat, and can be tilted, puckered or even three-dimensional. Either may be a saddle. This method missed our own marks against measurements. In r²SCAN+rVV10, dimers' binding on metals had a median error of 47% (0.09 eV; always guessing the measured median gives 34%), too strong in 6 of 14, with the right sign in 10 of 11 changes over 0.1 eV. Lone atoms' binding, nearly all on metals, had a median error of 26% (0.53 eV; always guessing the measured median gives 15%), too strong in 21 of 26, with the right sign in 48 of 62 changes over 0.1 eV. Whether the flat cluster of six is the lower gave the observed wetting in 50 of 59 pairs, and wrongly said 'wets' in 9 and 'does not wet' in 0, while guessing that metals alone are wetted gets 50. No nitride, silica or passivated face was among these. The search can miss a form's lowest cluster, and the slab, its mesh or a sheet's cell can be too small. A search of twice the effort from another seed, on 25 random pairs whose surface mostly stays intact, ended over 0.1 eV lower for 8 of 129 structures and as much higher for 1 (by at most 1.2 eV, or 11% of that one's binding against free atoms). It found 6 forms that the first hadn't, and missed 3. With a denser mesh (and a metal one layer thicker) or a wider sheet, the binding per atom of 12 clusters of four against free atoms moved by at most 0.09 eV (2%). Heaped less flat moved by at most 0.11 eV (10% of its mean size), but for one case whose new search missed the lowest heap, by 2.0 eV."], "members": [{"member": "2 atoms", "note": "Its own record lists doubts.", "RPBE": -0.11}, {"member": "3 atoms", "note": "A reacted structure lies 1.3 eV lower in PBEsol. Its own record lists doubts.", "PBEsol": -0.41, "r²SCAN+rVV10": -0.37, "RPBE": -0.37}, {"member": "4 atoms", "note": "A reacted structure lies 1.5 eV lower in PBEsol. Its own record lists doubts.", "PBEsol": -0.52, "r²SCAN+rVV10": -0.78, "RPBE": -0.31}]}, {"quantity": "energy per atom over the bulk metal, in eV", "methods_and_checks": ["Slab DFT in our DFT code, on the lowest flat and heaped clusters that a search with learned potentials and DFT found. Each semilocal method relaxed those, and any hybrid's or VASP's values are single points. A positive binding is a gain. One that breaks or much stretches a bond of the slab counts as reacted, and is used only where no other was found, or where most clusters react. A cluster is heaped if an atom sits on top of others, or stands over 1.2 Å above one and clearly further from the slab, so an upright one counts. Any other is called flat, and can be tilted, puckered or even three-dimensional. Either may be a saddle. This method missed our own marks against measurements. In r²SCAN+rVV10, dimers' binding on metals had a median error of 47% (0.09 eV; always guessing the measured median gives 34%), too strong in 6 of 14, with the right sign in 10 of 11 changes over 0.1 eV. Lone atoms' binding, nearly all on metals, had a median error of 26% (0.53 eV; always guessing the measured median gives 15%), too strong in 21 of 26, with the right sign in 48 of 62 changes over 0.1 eV. Whether the flat cluster of six is the lower gave the observed wetting in 50 of 59 pairs, and wrongly said 'wets' in 9 and 'does not wet' in 0, while guessing that metals alone are wetted gets 50. No nitride, silica or passivated face was among these. The search can miss a form's lowest cluster, and the slab, its mesh or a sheet's cell can be too small. A search of twice the effort from another seed, on 25 random pairs whose surface mostly stays intact, ended over 0.1 eV lower for 8 of 129 structures and as much higher for 1 (by at most 1.2 eV, or 11% of that one's binding against free atoms). It found 6 forms that the first hadn't, and missed 3. With a denser mesh (and a metal one layer thicker) or a wider sheet, the binding per atom of 12 clusters of four against free atoms moved by at most 0.09 eV (2%). Heaped less flat moved by at most 0.11 eV (10% of its mean size), but for one case whose new search missed the lowest heap, by 2.0 eV."], "members": [{"member": "2 atoms", "note": "Its own record lists doubts.", "PBEsol": 0.07, "r²SCAN+rVV10": -0.14, "RPBE": 0.34}, {"member": "3 atoms", "note": "A reacted structure lies 1.3 eV lower in PBEsol. Its own record lists doubts.", "PBEsol": 0.19, "r²SCAN+rVV10": -0.03, "RPBE": 0.45}, {"member": "4 atoms", "note": "A reacted structure lies 1.5 eV lower in PBEsol. Its own record lists doubts.", "PBEsol": 0.27, "r²SCAN+rVV10": 0.13, "RPBE": 0.49}], "agreement": {"margin": 0.04, "all methods": {"on_each_member's_sign": {"agree": 1, "disagree": 1, "too_close_to_tell": 1}, "on_each_pair's_order": {"agree": 2, "disagree": 0, "too_close_to_tell": 1}}, "r²SCAN+rVV10 against PBEsol": {"on_each_member's_sign": {"agree": 1, "disagree": 1, "too_close_to_tell": 1}, "on_each_pair's_order": {"agree": 3, "disagree": 0}, "mean_difference": -0.19, "mean_absolute_difference_as_percent_of_the_mean_size": 107.5, "mean_absolute_difference_in_changes_between_members_as_percent_of_their_mean_size": 40.0}, "RPBE against PBEsol": {"on_each_member's_sign": {"agree": 3, "disagree": 0}, "on_each_pair's_order": {"agree": 2, "disagree": 0, "too_close_to_tell": 1}, "mean_difference": 0.25, "mean_absolute_difference_as_percent_of_the_mean_size": 141.5, "mean_absolute_difference_in_changes_between_members_as_percent_of_their_mean_size": 25.0}}}]}